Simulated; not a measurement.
{"formula": "SrMnAl9", "space_group": "P6_3/mmc", "property": "Bader charges", "method": {"name": "r²SCAN, with Bader's analysis of the density", "program": "our DFT code", "known_error": "In our tests on over 100 crystals, our DFT code's and VASP's mean charges of an element differed by 0.01 e in the median, and by about 0.3 e at most, in perchlorates, where our DFT code's match a calculation with all the electrons."}, "notes": ["Sites are numbered by element in the order of the structure's list, and are given only where an element's atoms differ by 0.05 e or more.", "A range is over the atoms of one site, which the magnetic order or its distortion makes unlike.", "A Bader charge is not an oxidation state: in a salt it's usually smaller, and in an alloy it also counts how the atoms share the space.", "Our own script averages the atoms' charges, and gives any maximum of the density on a bond between two like atoms of a non-metal or metalloid to those atoms.", "Electrons between the atoms, as in an electride, count as an atom's unless the density has a maximum there.", "The remaining notes are on the crystal's structure and ground state.", "r²SCAN can give a metal moments that are too large, or that the real one lacks, and can choose the wrong order."], "caution": "The crystal's structure or ground state is in some doubt; see the notes after the results.", "values": {"mean_charges_e": {"Sr": 1.33, "Mn": -4.03, "Al": 0.3}, "charges_of_unlike_sites_e": {"Al1": 0.45, "Al2": {"from": 0.17, "to": 0.28}}, "mean_basin_volumes_Å3": {"Sr": 19.3, "Mn": 30.6, "Al": 16.7}}, "structure": {"cell": {"a": 7.443, "c": 8.356}, "sites": [["Sr", "2b", 0, 0, 0.25], ["Mn", "2c", "1/3", "2/3", 0.25], ["Al", "6h", 0.5283, 0.0566, 0.25], ["Al", "12k", 0.2099, 0.4198, 0.0207]], "relaxed_in": "r²SCAN", "starting_structure": "a guess, made by putting other elements into a known structure and scaling its cell"}, "ground_state": {"method": "r²SCAN", "program": "our DFT code", "energy_above_hull_meV_per_atom": 52, "magnetic_order": "antiferromagnetic"}, "notes_on_the_results": {"notes": ["The remaining notes are on the crystal's structure and ground state.", "In its magnetic order, a distortion shifts atoms by up to 0.07 Å, which is averaged out in the structure that is given."]}, "run_times": {"this_property": ["Our DFT code, r²SCAN single point with Bader charges (44 atoms, 144 k-points, spin-polarised): 2.3 min on 16 vCPUs (AMD EPYC)."]}}